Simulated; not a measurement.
{"film": "amorphous InGaZnO₄", "defect": "an added O₂ molecule", "series": "O₂ molecules in amorphous InGaZnO₄, from site to site", "method": "Plane-wave PAW DFT in our DFT code, at the one k-point (¼, ¼, ¼) and at the film's own fixed lattice. r²SCAN found the structures, with the middle of a smooth cutoff at 330 eV in the searches and then at 540 eV. HSE06, DD-PBE0 and HISS are single points at those structures, at 510 eV. DD-PBE0 has 1/ε∞ = 0.276 of exact exchange, by the film's calculated ε∞, and HISS is a double range-separated hybrid. An even number of electrons was relaxed without spin, and then tested for a lower magnetic state in r²SCAN, but not in the hybrids. \"HSE06, relaxed\" is no single point, but has each structure converged again in HSE06. At each charge DFT relaxed starting structures about the site. Where a first round of those gave a form of the wanted sort, with an even number of electrons, a learned potential proposed more. The lowest form of that sort was taken, which needn't be the lowest in the cell. Where hops were searched, it then settled, step by step, into any lower minimum that it reaches with its charge kept, either over less than 0.2 eV or, if that minimum is no hop away, by a way no higher than its lowest hop. The film wasn't annealed about it. The two added O stay bonded: as a molecule at 0, a superoxide at −1 and a peroxide at −2. Unlike other even forms, the molecule was relaxed with spin, as a triplet, and has to keep at least 1.4 of its spin of 2 on its own atoms. Two separate added O may lie lower, and so may the charge −4, as two oxide ions. The first starts lay within about 3.5 Å of the chosen O, and were followed wherever they relaxed to. No dispersion correction was added, which would lower a molecule's energy in the film. Its turning and rattling are treated as harmonic vibrations, which is crude in a wide void. A hop moves the defect by over 1.5 Å, or changes which anions are bonded to each other. It keeps its charge all the way, and in r²SCAN has a barrier back of at least 0.15 eV. Ways on which the charge leaves for a band weren't aimed at, and don't count. A hop may only cross the void that it's in, and leaving that can take several times as much, so the lowest doesn't show how mobile it is. It starts beside its cell's widest void, so the barriers to leaving that are probably higher than those between narrower places. Only the triplet's moves to other voids were aimed at, and at most sites only to those in which the molecule has at least 1.6 of its spin. That shuts out narrow voids, and any where it shares its spin with the film's O. A way counts if it keeps 1.4 at every minimum, though it may have less at a saddle. Splitting, or bonding to the film's O as a singlet, may be easier. A hop's barrier is r²SCAN's highest saddle over the start, with no zero-point energy or correction for images. Where it has several, those within 0.1 eV of that one were tested too, and some lower ones, as where its prefactor is large. Its rate adds the waiting time over any of them that lengthens the wait by a quarter or more in some method. An untested one may still be the slowest. A rate is along that one way, and counts no time in any minimum but the start. A hop's end may fall further. A single hop may be undone, so these aren't the activation energies of diffusion. Climbing-image nudged elastic bands (NEBs) ran towards the likeliest neighbouring minima. A saddle was sought at each hump, and any that converged was relaxed down both sides, until saddles, or NEBs with no hump, joined the two ends, or a few rounds had run. The lowest hops found are given, with each sort of end in turn. Rates are from harmonic transition-state theory with quantum modes and no thermal expansion, times Skodje and Truhlar's tunnelling factor for a parabolic barrier. A prefactor is one saddle's rate divided by exp(−barrier/kT), so it includes the zero-point energy, which the barrier leaves out. Every method's rate has r²SCAN's prefactor, in which any other mode within 15 cm⁻¹ of zero counts as 15. The modes are the whole cell's, at the lower cutoff. Structures and charges are r²SCAN's. A way that was still unjoined after a few rounds of NEBs was dropped, unless those put it under every joined hop, in which case more were run. In, Ga and Zn count as bonded to O, F or N within 2.65, 2.35 and 2.5 Å, and to Cl within 0.35 more. Two anions are bonded within 2.1 Å, or 2.3 with Cl. A metal's count of O leaves out an added O₂. Its bond to O is broken or made if it passes that length by 0.15 Å on both sides.", "film's_making": "The film is modelled by 8 cubic, periodic and stoichiometric cells of 168 atoms, with no surface and no hydrogen of their own. A learned potential cooled each from a melt, at 10 K/ps from 1,900 to 700 K, at no pressure. r²SCAN relaxed the cells to zero pressure, though a cube keeps a shear stress of about 1 GPa, and aged them: it put a vacancy (neutral, and +2) or a proton at each O, or a hydride beside each metal atom, relaxed, undid that and relaxed again, and kept any form that was over 0.04 eV lower with no O–O or metal–metal bond. A wider search can still find lower ones. A sputtered or ALD film isn't made so, and its structure may differ.", "known_errors": "At 14 sites of seven such defects in two compositions, r²SCAN's search was repeated with about twice the starts and paths. Two, of F and Cl in an O's place, found lower starts and hadn't ended. Of the others' 14 lowest barriers, eight stayed within 0.05 eV, and six fell, by 3 to 23%, so a lower hop is often missed. Converged again in cells four times as large, in r²SCAN at the lower cutoff, 13 barriers moved by 0.06 eV (root mean square; 4% of their mean), and one of them by about 20%. Another, which moves 26 atoms, didn't converge there. At the same structures, 94 r²SCAN barriers, none of them O₂'s, differed in VASP by 0.05 eV (root mean square; 4% of their mean), and the oxide ion's by 9%. Against the RPA at the same structures, 131 barriers of F, Cl, N₂ and the oxide ion differed by 8% in r²SCAN, 4% in HSE06, 5% in DD-PBE0 and 14% in HISS (root mean squares, over their mean of 1.3 eV). These defects' prefactors weren't tested, and nor was the harmonic approximation.", "lab_check": "We know of no measured barrier or rate that is surely this defect's, so these values are unchecked.", "cell": {"atoms": "In24 Ga24 Zn24 O96", "side_Å": 12.92, "film's_density_g/cm³": 5.84}, "site": "cell 3, site 118, an O that was chosen beside its cell's widest void, though its defect then led to a lower form of the cell", "charges": [{"charge": "0", "start": {"it_is": "a triplet O₂ molecule", "bonds": ["O–O at 1.209 Å"], "its_anions": [{"atom": "O", "its_metals_(and_how_many_O_each_has)": "In at 2.62 Å (5 O)", "Bader_charge_e": -0.08, "spin": 0.9}, {"atom": "O", "its_metals_(and_how_many_O_each_has)": "none", "Bader_charge_e": -0.03, "spin": 0.94}]}, "other_charges'_lowest_forms,_with_electrons_at_the_conduction_edge": {"−1": {"away_Å": 1.4, "over_this_start,_with_that_move_but_no_barrier_eV": {"r²SCAN": -0.46, "HSE06": -0.64, "DD-PBE0": -1.05, "HISS": -1.08, "HSE06, relaxed": -0.67}}, "−2": {"away_Å": 1.5, "over_this_start,_with_that_move_but_no_barrier_eV": {"r²SCAN": -1.12, "HSE06": -1.38, "DD-PBE0": -2.15, "HISS": -2.05, "HSE06, relaxed": -1.45}}}, "search": "12 relaxations at neighbouring places, 5 NEBs and 4 saddles, some of which may be the same", "hops": [{"hop": "O₂ moves to another place", "its_move_Å": 4.14, "saddles_on_the_way": 1, "film's_change": {"furthest_move": "O by 4.44 Å", "move_over_0.5_Å": "3 O"}, "saddle": {"its_unstable_mode_moves_most": "O", "bonds": ["O–O at 1.211 Å"], "its_anions": [{"atom": "O", "its_metals_(and_how_many_O_each_has)": "none", "Bader_charge_e": -0.04, "spin": 0.93}, {"atom": "O", "its_metals_(and_how_many_O_each_has)": "none", "Bader_charge_e": -0.05, "spin": 0.94}], "atoms_within_3.5_Å_of_the_moving_O_xyz": "O 0.00 0.00 0.00; O -0.97 0.64 -0.33; O -1.94 -1.00 1.35; O -0.02 1.46 2.15; Ga 1.00 1.65 -1.87; O 0.43 0.17 -2.69; Zn 0.88 -1.64 -2.21; O 2.32 -1.61 -0.94; In -2.34 -1.80 -0.42; O 0.44 2.95 -0.66; O 2.56 1.48 -0.89; In 2.01 0.88 2.33; O -0.64 -2.71 -1.58; Ga 3.35 -0.15 -0.55", "imaginary_wavenumber_cm⁻¹": 47}, "end": {"it_is": "a triplet O₂ molecule", "bonds": ["O–O at 1.210 Å"], "its_anions": [{"atom": "O", "its_metals_(and_how_many_O_each_has)": "none", "Bader_charge_e": -0.05, "spin": 0.93}, {"atom": "O", "its_metals_(and_how_many_O_each_has)": "Zn at 2.49 Å (4 O)", "Bader_charge_e": -0.06, "spin": 0.9}]}, "end_over_the_start_eV": {"r²SCAN": 0.07, "HSE06": 0.06, "DD-PBE0": 0.06, "HISS": 0.05, "HSE06, relaxed": 0.05}, "barrier_eV": {"r²SCAN": 0.46, "HSE06": 0.56, "DD-PBE0": 0.58, "HISS": 0.69}, "barrier's_range_across_methods": {"eV": 0.23, "percent_of_their_mean": 40}, "zero-point_change_eV": -0.05, "rates": {"100 °C": {"prefactor_THz": 48.0, "log10_of_the_rate_per_second": {"r²SCAN": 7.5, "HSE06": 6.1, "DD-PBE0": 5.8, "HISS": 4.3}, "range_in_decades": 3.1}, "250 °C": {"prefactor_THz": 38.0, "log10_of_the_rate_per_second": {"r²SCAN": 9.1, "HSE06": 8.2, "DD-PBE0": 8.0, "HISS": 6.9}, "range_in_decades": 2.2}, "400 °C": {"prefactor_THz": 34.0, "log10_of_the_rate_per_second": {"r²SCAN": 10.1, "HSE06": 9.3, "DD-PBE0": 9.2, "HISS": 8.3}, "range_in_decades": 1.7}}, "notes": ["At the saddle, a run in relaxed HSE06 failed."]}], "notes": ["In r²SCAN, HSE06, DD-PBE0, HISS and relaxed HSE06, another charge's lowest form lies under the top of every hop that was found, so it may sooner change its charge in a film that has free electrons. Doing so in place may take more."]}], "note_on_the_runs": "A run of rough relaxations has up to four, with the time of all and the steps of the longest.", "run_times": ["rough r²SCAN relaxations of a search, in our DFT code, 3 runs (170 atoms): 661 to 1,848 s each on 8 vCPUs (AMD EPYC, Intel Xeon).", "rough r²SCAN bands, with their saddles and descents, in our DFT code, 5 runs (170 atoms): 437 to 7,593 s each on 8 vCPUs (AMD EPYC, Intel Xeon).", "r²SCAN saddle search and single point, in our DFT code (170 atoms): 1,044 s on 16 vCPUs (AMD EPYC).", "single points in HSE06, DD-PBE0, HISS, with the search for lower states, in our DFT code, 2 runs (170 atoms): 262 to 293 s each on one H100.", "r²SCAN relaxation and single point, in our DFT code (170 atoms): 637 s on 16 vCPUs (AMD EPYC).", "HSE06 relaxation and single point, in our DFT code (170 atoms): 78 s on one H100.", "the whole cell's rough r²SCAN force constants, by finite differences, in our DFT code, 2 runs (170 atoms): 323 to 325 s each on one H100."]}